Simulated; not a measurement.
{"property": "cleavage with guests", "host": "TiN", "host_structure": "rock-salt", "plane": "(1 0 0)", "guest": "Ta on Ti sites", "coverage": "2.79 per nm², which is 1 in 4 of the plane's own cells", "series": ["The cleavage of rock-salt TiN on (1 0 0), with guests on Ti sites, 1 in 4 cells", "The cleavage of rock-salt TiN on (1 0 0), with Ta on Ti sites"], "definition": "The guests lie in an ordered sheet at the cut. The work of separation is the energy to part the crystal at a cut, per unit area, and so is the sum of the two new faces' energies. The rigid one moves the two sides apart with no atom relaxed, and the traction is its slope with the opening. The relaxed work's change for each guest is the guest's energy on the new face less that in the crystal, which is the segregation energy in Rice and Wang's theory of embrittlement. A negative one weakens the crystal. The number of guests is fixed, as in a fast fracture, and every cell is neutral. The relaxed work takes them from their lowest form in the crystal to their lowest on a face, and the rigid one parts the crystal as it has relaxed around them. The rigid values are those of one cut. The cut one layer further along, or one that leaves the guests on the other half, can be weaker. Other defects of the same atoms in the crystal, such as an interstitial guest beside a vacancy, weren't searched, and may be lower. The z axis is the plane's normal, so a slab's upper face is (1 0 0).", "method": "r²SCAN in VASP 6.6.1 (a patched build), on 48 sites that are 12.7 Å thick, in a cell of 5.98 × 5.98 Å, with about 12.5 Å of vacuum once they're apart. The learned potential PET-MAD ranked the plane's cuts, of which r²SCAN's lowest was taken, and searched the clean faces for a reconstruction in this cell. It then relaxed the guest from the faces' outermost Ti sites, and from each sort of Ti site in the crystal, in 22 relaxations. r²SCAN relaxed the lowest forms, and every value and structure here is DFT's. In the crystal the plane's lattice and the cell's lean were held, and its height relaxed on the coarser mesh, so the traction at no opening isn't quite zero. Moments were tried with the guest in the crystal and on a face. In the guest's relaxations, the host's own atoms were given moments only on a face whose clean form has some. Proposed forms in which a layer peels off were left out, since in a metastable crystal they begin another phase. So were clean faces on which the search's heat or hard shakes had put an atom on another element's site, or sunk one metal below another, which takes diffusion. The slab's middle, with 16 of its atoms, was held as in the crystal. The rest was relaxed on 16 k-points, and the energy is on 49 k-points, with Methfessel–Paxton smearing of 0.2 eV and, where its faces differ, a dipole correction. A relaxation had that only if the slab has a gap and its two vacuum levels differ by over 1 eV. The closed cell has the same points in the plane, and its cut was opened by lengthening its third vector, with fewer points along that as it opens, which can move the curve's tail by up to 3% of the work. All values are from plane waves to 600 eV and the PAW datasets Ti_sv_GW, N_GW_new and Ta_sv_GW. Stresses were corrected for the basis's Pulay stress. Moments, parallel on each face, were tried on any d elements among the atoms that lose bonds, and then also on any C or N that loses about three or more. A magnetic state is given if it's over 4 meV lower, so where moments are just setting in, a traction can be too high by a few per cent of the peak. PBEsol, RPBE and r²SCAN+rVV10 repeated the key energies, and the traction at r²SCAN's peak, as single points on its structures, strained to their own lattices, but for r²SCAN+rVV10, which is on r²SCAN's. The other functionals had the starting moments of r²SCAN's magnetic states, and tried no others. Bader's charges are from critic2. Neighbours are listed out to 2.58 Å, or to 1.22 times the nearest one's distance if that is more, and gaps are those on the k-mesh. There is no spin–orbit coupling, zero-point motion or temperature.", "known_errors": "Values of this sort haven't been checked against measurements. In a few tests, a finer k-mesh, a thicker slab or single points in a second code, our DFT code, moved a guest's change in the relaxed work by about 0.01 eV, or under 1% of its cell's work. A harder search of 9 random cases moved none by over 0.01 eV. Those forms are included, but a face, or a guest on a site, may have a lower one too. The changes in the rigid work and the traction depend far more on the guest's form, and on how it lies to the cut: with N in AlN, two equally low forms give the first as 0.0 and −1.0 eV. ", "change_in_the_relaxed_work_eV_per_guest": {"r2SCAN": -0.22, "PBEsol": -0.2, "RPBE": -0.21, "r2SCAN+rVV10": -0.2}, "agreement_on_that_change": "The methods agree on the sign. They span 0.02 eV, or 10% of their mean size.", "change_in_the_relaxed_work_percent": {"r2SCAN": -3.3, "PBEsol": -3.1, "RPBE": -4.6, "r2SCAN+rVV10": -2.5}, "change_in_the_rigid_work_eV_per_guest": {"r2SCAN": -0.08, "PBEsol": -0.07, "RPBE": -0.05, "r2SCAN+rVV10": -0.06}, "change_in_the_peak_traction_percent": {"r2SCAN": 0.9, "PBEsol": 0.6, "RPBE": 0.8, "r2SCAN+rVV10": 0.9}, "agreement_on_the_traction's_change": "Every method is within 1.5 percentage points of zero.", "relaxed_work_of_separation_J_per_m2": {"with_guests": {"r2SCAN": 2.86, "PBEsol": 2.89, "RPBE": 1.95, "r2SCAN+rVV10": 3.49}, "clean": {"r2SCAN": 2.96, "PBEsol": 2.98, "RPBE": 2.04, "r2SCAN+rVV10": 3.58}}, "peak_traction_GPa": {"with_guests": {"r2SCAN": 32.3, "PBEsol": 33.7, "RPBE": 27.2, "r2SCAN+rVV10": 34.3}, "clean": {"r2SCAN": 32.0, "PBEsol": 33.5, "RPBE": 26.9, "r2SCAN+rVV10": 34.0}}, "cut": {"bonds_broken_in_the_cell": "8 Ti–N of 2.12 Å", "outermost_atoms": "4 Ti + 4 N on both faces", "gap_between_its_atomic_planes_ang": 2.12}, "perfect_crystal_r2SCAN": {"space_group": "Fm-3m (225)", "conventional_cell_to_which_the_indices_refer": {"a_ang": 4.231}, "atoms": [{"element": "Ti", "neighbours_ang": "6 N at 2.116", "bader_charge_e": 1.83}, {"element": "N", "neighbours_ang": "6 Ti at 2.116", "bader_charge_e": -1.83}]}, "guest_in_the_crystal_r2SCAN": {"distance_from_the_cut's_middle_ang": 1.07, "neighbours_ang": "6 N at 2.138", "bader_charge_e": 2.12, "expansion_along_the_normal_on_the_coarser_mesh_ang": 0.07, "that_on_the_finer_mesh_estimated_from_its_remaining_stress_ang": 0.03, "starts_on_the_coarser_mesh": [{"start": "one of the search's", "ended": "as the one given"}], "structure": {"cell_ang": [[5.984, 0.0, 0.0], [0.0, 5.984, 0.0], [0.0, 0.0, 12.762]], "atoms_ang": ["Ti 2.980 2.980 1.085", "N -1.496 1.496 1.065", "Ti 4.488 4.488 3.188", "N 0.000 2.992 3.198", "Ti 5.986 5.986 5.318", "N 1.496 4.488 5.318", "Ti 7.480 7.480 7.432", "N 2.992 5.984 7.437", "Ti 8.965 8.965 9.550", "N 4.488 7.480 9.570", "N 5.998 8.963 11.699", "Ti 2.980 5.996 1.085", "N -1.496 4.488 1.081", "Ti 4.488 7.480 3.187", "N 0.000 5.984 3.198", "Ti 5.986 8.974 5.318", "N 1.496 7.480 5.318", "Ti 7.480 10.472 7.448", "N 2.992 8.976 7.437", "Ti 8.965 11.980 9.550", "N 4.488 10.472 9.554", "Ti 10.472 13.464 11.699", "N 5.998 11.982 11.699", "Ti 5.996 2.980 1.085", "N 1.496 1.496 1.074", "Ti 7.480 4.488 3.187", "N 2.992 2.992 3.198", "Ti 8.974 5.986 5.318", "N 4.488 4.488 5.318", "Ti 10.472 7.480 7.448", "N 5.984 5.984 7.437", "Ti 11.980 8.965 9.550", "N 7.480 7.480 9.561", "Ti 13.464 10.472 11.699", "N 8.963 8.963 11.699", "Ti 5.996 5.996 1.085", "N 1.496 4.488 1.065", "Ti 7.480 7.480 3.204", "N 2.992 5.984 3.198", "Ti 8.974 8.974 5.318", "N 4.488 7.480 5.318", "Ti 10.472 10.472 7.447", "N 5.984 8.976 7.437", "Ti 11.980 11.980 9.550", "N 7.480 10.472 9.570", "Ti 13.464 13.464 11.699", "N 8.963 11.982 11.699", "Ta 10.472 10.472 11.699"]}}, "guest_on_a_face_r2SCAN": {"face": "upper", "height_over_the_host's_outermost_atom_ang": -0.22, "neighbours_ang": "1 N at 1.998, 4 N at 2.129", "bader_charge_e": 2.12, "work_function_eV": 2.77, "starts_on_the_coarser_mesh": [{"start": "one of the search's", "ended": "as the one given"}], "structure": {"cell_ang": [[5.984, 0.0, 0.0], [0.0, 5.984, 0.0], [0.0, 0.0, 23.1]], "atoms_ang": ["Ti 2.992 2.992 6.382", "N -1.496 1.496 6.209", "Ti 4.489 4.488 8.393", "N 0.001 2.992 8.359", "Ti 5.985 5.984 10.481", "N 1.497 4.488 10.481", "Ti 7.481 7.480 12.597", "N 2.993 5.984 12.597", "Ti 8.957 8.956 14.683", "N 4.489 7.480 14.714", "N 5.986 8.975 16.924", "Ti 2.992 5.984 6.382", "N -1.496 4.488 6.206", "Ti 4.489 7.480 8.393", "N 0.001 5.984 8.359", "Ti 5.985 8.976 10.481", "N 1.497 7.480 10.481", "Ti 7.481 10.472 12.597", "N 2.993 8.976 12.597", "Ti 8.957 11.988 14.683", "N 4.489 10.472 14.706", "Ti 10.473 13.464 16.698", "N 5.986 11.969 16.924", "Ti 5.985 2.992 6.382", "N 1.497 1.496 6.206", "Ti 7.481 4.488 8.393", "N 2.992 2.992 8.359", "Ti 8.977 5.984 10.481", "N 4.489 4.488 10.481", "Ti 10.473 7.480 12.597", "N 5.985 5.984 12.597", "Ti 11.989 8.956 14.683", "N 7.481 7.480 14.716", "Ti 13.465 10.472 16.698", "N 8.976 8.975 16.924", "Ti 5.985 5.984 6.382", "N 1.497 4.488 6.209", "Ti 7.481 7.480 8.393", "N 2.992 5.984 8.359", "Ti 8.977 8.976 10.481", "N 4.489 7.480 10.481", "Ti 10.473 10.472 12.597", "N 5.985 8.976 12.597", "Ti 11.989 11.988 14.683", "N 7.481 10.472 14.714", "Ti 13.465 13.464 16.713", "N 8.976 11.969 16.924", "Ta 10.473 10.472 16.704"]}}, "clean_slab_r2SCAN": {"work_function_eV": 2.76, "largest_move_from_the_crystal's_sites_ang": 0.13}, "rigid_opening_with_guests_r2SCAN": {"columns": ["opening_ang", "energy_J_per_m2", "traction_GPa"], "rows": ["0 | 0.0 | 1.05", "0.25 | 0.484 | 29.8", "0.38 | 0.894 | 32.3", "0.45 | 1.121 | 31.9", "0.65 | 1.72 | 27.2", "0.9 | 2.297 | 19.1", "1.4 | 2.925 | 7.4", "2.2 | 3.276 | 2.52", "apart | 3.607 | –"]}, "rigid_opening_clean_r2SCAN": {"columns": ["opening_ang", "energy_J_per_m2", "traction_GPa"], "rows": ["0 | 0.0 | -0.44", "0.25 | 0.461 | 29.4", "0.38 | 0.867 | 32.0", "0.45 | 1.091 | 31.7", "0.65 | 1.693 | 27.5", "0.9 | 2.293 | 19.7", "1.4 | 2.967 | 8.1", "2.2 | 3.341 | 2.48", "apart | 3.642 | –"]}, "run_times": ["r²SCAN relaxation of the crystal, in VASP (2 atoms): 165 s on 16 vCPUs (AMD EPYC).", "a search of cuts and their faces on the learned potential PET-MAD (12 atoms): 107 s on 16 vCPUs (AMD EPYC).", "r²SCAN relaxation of a slab, in VASP (12 atoms): 545 s on 16 vCPUs (AMD EPYC).", "r²SCAN trial of moments, in VASP (12 atoms): 229 s on 16 vCPUs (AMD EPYC).", "r²SCAN relaxation of a slab, from a shake, in VASP (12 atoms): 554 s on 16 vCPUs (AMD EPYC).", "a search of faces in a wider cell on the learned potential PET-MAD (48 atoms): 321 s on 16 vCPUs (Intel Xeon).", "r²SCAN relaxation of a slab, in VASP, 2 runs (48 atoms): 872 to 1,713 s each on 32 vCPUs (AMD EPYC, Intel Xeon).", "r²SCAN trial of moments, in VASP, 3 runs (48 atoms): 2,022 to 2,913 s each on 32 vCPUs (AMD EPYC, Intel Xeon).", "r²SCAN relaxation of a slab, from a shake, in VASP (48 atoms): 5,704 s on 32 vCPUs (AMD EPYC).", "a search of a guest's sites on the learned potential PET-MAD (48 atoms): 118 s on 16 vCPUs (AMD EPYC).", "r²SCAN single point of the closed cell, in VASP, 3 runs (48 atoms): 550 to 1,376 s each on 32 vCPUs (AMD EPYC, Intel Xeon).", "r²SCAN single point of a slab, in VASP, 4 runs (48 atoms): 1,246 to 4,939 s each on 32 vCPUs (AMD EPYC, Intel Xeon).", "r²SCAN single point of a partly opened cut, in VASP, 14 runs (48 atoms): 1,001 to 1,656 s each on 32 vCPUs (AMD EPYC, Intel Xeon).", "PBEsol relaxation of the crystal, in VASP (2 atoms): 27 s on 16 vCPUs (AMD EPYC).", "PBEsol single point of the closed cell, in VASP, 2 runs (48 atoms): 704 to 933 s each on 32 vCPUs (AMD EPYC).", "PBEsol single point of a slab, in VASP, 4 runs (48 atoms): 696 to 1,448 s each on 32 vCPUs (AMD EPYC, Intel Xeon).", "PBEsol single point of a partly opened cut, in VASP, 2 runs (48 atoms): 617 to 3,966 s each on 32 vCPUs (AMD EPYC, Intel Xeon).", "RPBE relaxation of the crystal, in VASP (2 atoms): 20 s on 16 vCPUs (AMD EPYC).", "RPBE single point of the closed cell, in VASP, 2 runs (48 atoms): 833 to 956 s each on 32 vCPUs (AMD EPYC).", "RPBE single point of a slab, in VASP, 4 runs (48 atoms): 902 to 1,086 s each on 32 vCPUs (AMD EPYC).", "RPBE single point of a partly opened cut, in VASP, 2 runs (48 atoms): 990 to 1,120 s each on 32 vCPUs (AMD EPYC).", "r²SCAN+rVV10 single point of the closed cell, in VASP, 2 runs (48 atoms): 923 to 1,194 s each on 32 vCPUs (AMD EPYC).", "r²SCAN+rVV10 single point of a slab, in VASP, 4 runs (48 atoms): 1,050 to 2,271 s each on 32 vCPUs (AMD EPYC).", "r²SCAN+rVV10 single point of a partly opened cut, in VASP, 2 runs (48 atoms): 1,867 to 2,178 s each on 32 vCPUs (AMD EPYC).", "r²SCAN relaxation of the crystal with its guest, in VASP (48 atoms): 2,531 s on 32 vCPUs (AMD EPYC)."]}